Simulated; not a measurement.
{"property": "migration barrier, by several methods", "host": "GaAs", "host_structure": "zinc-blende", "defect": "interstitial Ti", "charge": 1, "unpaired_electrons": 3, "definition": "The highest point of the lowest path that was found on which the guest can travel without end in at least one direction, counted from the defect's lowest form (a form is a relaxed local minimum), at a fixed charge and spin. As for diffusion in equilibrium, the path needn't pass through that form, though a guest that starts there has to get out of it first. The guest may take a host atom's site while that atom stays beside it (within 3.3 Å for the lowest form, unless the path has a lower one, and about 4.7 Å on the way, or 0.3 Å more in the larger cell). It leaves out the energy to form the defect, and any trapping at others. That path is r²SCAN's, for travel in all three dimensions. A rough first look in r²SCAN tried the charges +2, +1 and 0, and set aside 0, for which it had no lowest form that held its carriers. This one was taken as the lowest of the rest over part of the gap. It needn't be the stable one at a given Fermi level.", "in_every_method": "The structures are r²SCAN's, in fixed supercells on the host's r²SCAN lattice, and the other methods' values are at those. A method shares the doubts of those that it builds on. There is no zero-point, thermal or spin–orbit term, and the two functionals have no added dispersion term. The number of unpaired electrons is held. A charged cell has a uniform background, and no correction, which would nearly cancel in a barrier.", "check_against_measurements": "The measured barriers were of guests and vacancies, mostly in silicon, all under 2.1 eV, and none of a halogen. RPA+ and CCSD(T) came no nearer than r²SCAN. The search can miss a lower form or path, which no later method would mend, and a measured barrier can include trapping or be along a harder direction.", "methods": [{"method": "r²SCAN", "program": "dft", "how": "Plane-wave PAW DFT, on the host's r²SCAN lattice, with the supercell fixed and all atoms free. Forms were relaxed from many starts and joined by climbing-image elastic bands, in r²SCAN at 420 eV, in 64 sites with 2×2×2 k-points. The search then went on from its low forms and hops in 216 sites with one mean-value k-point. In all it took 93 relaxations and 34 bands in r²SCAN. r²SCAN's barrier is from single points on the deciding structures, at 520 eV with 2×2×2 k-points. Those runs were made earlier, and aren't among the times below.", "known_error": "It missed 20 measured barriers in covalent semiconductors by 0.11 eV on average (at worst 0.75 too low).", "barrier_eV": 1.54}, {"method": "HSE06", "program": "dft", "how": "r²SCAN's value, plus the change from r²SCAN to HSE06 in self-consistent single points, in 64 sites at 520 eV with 2×2×2 k-points.", "known_error": "It missed 20 measured barriers in covalent semiconductors by 0.14 eV on average (at worst 0.76 too low).", "barrier_eV": 1.58}, {"method": "RPA+ on r²SCAN's orbitals", "program": "dft", "how": "r²SCAN's value, plus the change from r²SCAN to exact exchange with random-phase correlation and a local short-range correction, evaluated once on r²SCAN's orbitals. That is for the whole cell of 64 sites at 500 eV, without the cores' correlation, at the one k-point (½, ½, 0).", "known_error": "It missed 19 measured barriers in covalent semiconductors by 0.11 eV on average (at worst 0.78 too low). Another k-point moved its change by up to 0.24 eV in a test with a small gap, and by 0.03 or less in four others.", "barrier_eV": 1.55, "each_run_with_its_scf": ["38.4 minutes on 60 vCPUs, with 34 GiB", "51.7 minutes on 60 vCPUs, with 34 GiB"]}, {"method": "RPA+ on HSE06's orbitals", "program": "dft", "how": "HSE06's value, plus the change from HSE06 to exact exchange with random-phase correlation and a local short-range correction, evaluated once on HSE06's orbitals. That is for the whole cell of 64 sites at 500 eV, without the cores' correlation, at the one k-point (½, ½, 0).", "known_error": "It missed 20 measured barriers in covalent semiconductors by 0.11 eV on average (at worst 0.77 too low). Other k-points moved its change by up to 0.05 eV in five hops in Si and Ge.", "barrier_eV": 1.56, "each_run_with_its_scf": ["35.6 minutes on 60 vCPUs, with 48 GiB", "38.5 minutes on 60 vCPUs, with 48 GiB"]}, {"method": "CCSD(T) embedded in RPA+", "program": "dft", "how": "The value in RPA+ on HSE06's orbitals, plus the change when coupled cluster with singles, doubles and perturbative triples replaces it for a region around the defect, in the same cell and at the same k-point. It keeps about 8 to 11 virtual natural orbitals for each occupied one, with an MP2 correction for more. The rest of the crystal stays in RPA+.", "known_error": "It missed 20 measured barriers in covalent semiconductors by 0.11 eV on average (at worst 0.73 too low). A larger region or more virtual orbitals moved it by up to 0.03 eV in five simple closed-shell hops.", "why_null": "It wasn't run, since a region of whole shells, with all the nearest neighbours of the atoms that change, would have over about 33 occupied orbitals, the limit that was set for these machines' memory.", "barrier_eV": null}], "structures": {"about": "r²SCAN's places in the smaller cell, in Å, of the atoms near the change, at the minimum and then at the saddle, where like atoms are paired by nearness. The saddle needn't lie beside the minimum, so the arrows needn't show a single hop, and an atom's periodic image may be nearer to the guest than the place that is shown.", "unit_cell_ang": [[5.667, 0.0, 0.0], [0.0, 5.667, 0.0], [0.0, 0.0, 5.667]], "supercell_ang": [[0.0, -11.334, 0.0], [-11.334, 0.0, 0.0], [0.0, 0.0, -11.334]], "atoms": ["Ti 0.00 0.00 0.00 → 0.65 0.58 0.65", "As 0.00 2.85 0.00 → 0.01 2.92 0.00", "Ga 1.51 -1.52 1.51 → 1.50 -1.64 1.49", "As 0.00 0.00 2.85 → -0.13 0.01 2.99", "As 2.85 0.00 0.00 → 2.99 0.01 -0.13", "Ga -1.52 1.51 1.51 → -1.65 1.47 1.54", "Ga 1.51 1.51 -1.52 → 1.54 1.47 -1.66", "Ga -1.51 -1.51 -1.52 → -1.38 -1.41 -1.39", "As -2.85 -0.01 -0.01 → -2.86 0.00 0.00", "As 0.00 -2.86 0.00 → 0.01 -2.89 0.00", "As 0.00 0.00 -2.86 → 0.00 0.00 -2.87"]}, "run_times": ["r²SCAN single point, in the DFT code, 2 runs (65 atoms): 65 to 116 s each on 16 vCPUs (AMD EPYC).", "HSE06 single point, in the DFT code, 2 runs (65 atoms): 370 to 1,500 s each on 16 vCPUs (AMD EPYC).", "RPA+ single point on r²SCAN's orbitals, in the DFT code, 2 runs (65 atoms): 2,305 to 3,104 s each on 60 vCPUs (AMD EPYC, Intel Xeon).", "RPA+ single point on HSE06's orbitals, in the DFT code, 2 runs (65 atoms): 2,140 to 2,312 s each on 60 vCPUs (AMD EPYC)."]}